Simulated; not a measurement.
{"series": "Wet etching of Si(NH₂)₃–NH₂ by OH⁻", "what_changes": "the number of explicit waters", "about": "These values are gathered from the members' own records, and the series may have further members that aren't given here. A pair of members is compared in the methods that have both. The methods disagree on it if two put it in opposite orders, each by more than any stated margin, and it's otherwise too close to tell if one is within that margin. Signs are counted likewise. A percentage is null where the mean size is within the margin. Agreement between methods doesn't show that they're right.", "quantities": [{"quantity": "the free-energy barrier at 25 °C, in kJ/mol, as the largest rise from the separate reactants, their complex or an intermediate", "methods_and_checks": ["Each cluster is a free molecule, whose name gives the bond that breaks after a dash, or as atoms 1 and 2 of its SMILES, and one step's rate isn't a film's etch rate. The functionals' values are def2-TZVPD single points by PySCF 2.15.1, in SMD water unless another continuum is named, on B3LYP-D4's structures, which a learned potential proposed, and with B3LYP-D4's vibrations. Any CCSD(T) is Psi4 1.11's DLPNO, with MP2's correction to the basis limit and ωB97M-V's solvation. The separate reactants are the cluster alone, and the etchant with its waters, each at 1 mol/L but for water, which is pure. Every method's barrier is along the path whose top is the lowest found by ωB97M-V, though it may start from a minimum beside that path, and every method's highest free energy is on that same path, which needn't be the lowest by the other methods. These calculations missed their check against measurements. ωB97M-V's barriers are 13 kJ/mol (17%) off on average for molecules in water, and order 49 of 53 clearly different pairs rightly, but its differences are about as far off as the measured ones are large. Against films' etch rates it's 27 kJ/mol (30%) off for Si, Ge and their compounds, and 44 (54%) too low for metals' oxides. It orders only 24 of 35 clear pairs of films rightly, and wrongly makes nitride faster than silica in dilute HF, and Ge slower than Si in H₂O₂.", {"for": ["no further water molecules", "1 further water molecule"], "about": "The continuum alone hydrates a small ion too weakly, so with few waters the separate reactants lie too high, by tens of kJ/mol where there are none, and the levels above them are too low. The barrier can still be much higher, with so little water to carry a proton or hydrate the group that leaves."}, "Water's own path also runs in such a bath, so a barrier above water's doesn't mean that this etchant slows the step."], "members": [{"member": "no further water molecules", "note": "Associative.", "ωB97M-V": 78.5, "PBE0-D3(BJ)": 79.4, "r²SCAN-D4": 72.3, "LC-ωPBE-D3(BJ)": 90.3, "CCSD(T)": 76.5, "ωB97M-V in C-PCM": 50.2}, {"member": "1 further water molecule", "note": "Associative. Its record lists a doubt.", "ωB97M-V": 61.7, "PBE0-D3(BJ)": 67.8, "r²SCAN-D4": 61.0, "LC-ωPBE-D3(BJ)": 70.2, "CCSD(T)": 63.1, "ωB97M-V in C-PCM": 49.9}, {"member": "2 further water molecules", "note": "Associative.", "ωB97M-V": 71.3, "PBE0-D3(BJ)": 74.8, "r²SCAN-D4": 68.4, "LC-ωPBE-D3(BJ)": 79.0, "CCSD(T)": 73.7, "ωB97M-V in C-PCM": 68.8}, {"member": "3 further water molecules", "note": "Associative.", "ωB97M-V": 70.4, "PBE0-D3(BJ)": 73.6, "r²SCAN-D4": 66.9, "LC-ωPBE-D3(BJ)": 77.3, "CCSD(T)": 74.5, "ωB97M-V in C-PCM": 72.8}, {"member": "4 further water molecules", "note": "Associative.", "ωB97M-V": 67.2, "PBE0-D3(BJ)": 66.2, "r²SCAN-D4": 61.9, "LC-ωPBE-D3(BJ)": 71.4, "CCSD(T)": 73.5, "ωB97M-V in C-PCM": 71.4}, {"member": "6 further water molecules", "note": "Associative.", "ωB97M-V": 61.3, "PBE0-D3(BJ)": 55.8, "r²SCAN-D4": 53.7, "LC-ωPBE-D3(BJ)": 61.1, "ωB97M-V in C-PCM": 71.9}], "agreement": {"margin": 4.0, "all methods": {"on_each_member's_sign": {"agree": 6, "disagree": 0}, "on_each_pair's_order": {"agree": 2, "disagree": 5, "too_close_to_tell": 8}}, "PBE0-D3(BJ) against ωB97M-V": {"on_each_member's_sign": {"agree": 6, "disagree": 0}, "on_each_pair's_order": {"agree": 11, "disagree": 0, "too_close_to_tell": 4}, "mean_difference": 1.2, "mean_absolute_difference_as_percent_of_the_mean_size": 4.9, "mean_absolute_difference_in_changes_between_members_as_percent_of_their_mean_size": 62.5}, "r²SCAN-D4 against ωB97M-V": {"on_each_member's_sign": {"agree": 6, "disagree": 0}, "on_each_pair's_order": {"agree": 10, "disagree": 0, "too_close_to_tell": 5}, "mean_difference": -4.37, "mean_absolute_difference_as_percent_of_the_mean_size": 6.4, "mean_absolute_difference_in_changes_between_members_as_percent_of_their_mean_size": 39.2}, "LC-ωPBE-D3(BJ) against ωB97M-V": {"on_each_member's_sign": {"agree": 6, "disagree": 0}, "on_each_pair's_order": {"agree": 11, "disagree": 0, "too_close_to_tell": 4}, "mean_difference": 6.48, "mean_absolute_difference_as_percent_of_the_mean_size": 9.6, "mean_absolute_difference_in_changes_between_members_as_percent_of_their_mean_size": 62.5}, "ωB97M-V in C-PCM against ωB97M-V": {"on_each_member's_sign": {"agree": 6, "disagree": 0}, "on_each_pair's_order": {"agree": 3, "disagree": 4, "too_close_to_tell": 8}, "mean_difference": -4.23, "mean_absolute_difference_as_percent_of_the_mean_size": 14.6, "mean_absolute_difference_in_changes_between_members_as_percent_of_their_mean_size": 209.7}, "CCSD(T) against ωB97M-V": {"on_each_member's_sign": {"agree": 5, "disagree": 0}, "on_each_pair's_order": {"agree": 4, "disagree": 0, "too_close_to_tell": 6}, "mean_difference": 2.44, "mean_absolute_difference_as_percent_of_the_mean_size": 4.6, "mean_absolute_difference_in_changes_between_members_as_percent_of_their_mean_size": 51.2}}}, {"quantity": "the path's highest free energy above the separate reactants at 25 °C, in kJ/mol", "methods_and_checks": ["Each cluster is a free molecule, whose name gives the bond that breaks after a dash, or as atoms 1 and 2 of its SMILES, and one step's rate isn't a film's etch rate. The functionals' values are def2-TZVPD single points by PySCF 2.15.1, in SMD water unless another continuum is named, on B3LYP-D4's structures, which a learned potential proposed, and with B3LYP-D4's vibrations. Any CCSD(T) is Psi4 1.11's DLPNO, with MP2's correction to the basis limit and ωB97M-V's solvation. The separate reactants are the cluster alone, and the etchant with its waters, each at 1 mol/L but for water, which is pure. Every method's barrier is along the path whose top is the lowest found by ωB97M-V, though it may start from a minimum beside that path, and every method's highest free energy is on that same path, which needn't be the lowest by the other methods. These calculations missed their check against measurements. ωB97M-V's barriers are 13 kJ/mol (17%) off on average for molecules in water, and order 49 of 53 clearly different pairs rightly, but its differences are about as far off as the measured ones are large. Against films' etch rates it's 27 kJ/mol (30%) off for Si, Ge and their compounds, and 44 (54%) too low for metals' oxides. It orders only 24 of 35 clear pairs of films rightly, and wrongly makes nitride faster than silica in dilute HF, and Ge slower than Si in H₂O₂.", {"for": ["no further water molecules", "1 further water molecule"], "about": "The continuum alone hydrates a small ion too weakly, so with few waters the separate reactants lie too high, by tens of kJ/mol where there are none, and the levels above them are too low. The barrier can still be much higher, with so little water to carry a proton or hydrate the group that leaves."}, "Water's own path also runs in such a bath, so a barrier above water's doesn't mean that this etchant slows the step."], "members": [{"member": "no further water molecules", "ωB97M-V": 78.5, "PBE0-D3(BJ)": 79.4, "r²SCAN-D4": 72.3, "LC-ωPBE-D3(BJ)": 90.3, "CCSD(T)": 76.5, "ωB97M-V in C-PCM": 47.0}, {"member": "1 further water molecule", "ωB97M-V": 61.7, "PBE0-D3(BJ)": 67.8, "r²SCAN-D4": 61.0, "LC-ωPBE-D3(BJ)": 70.2, "CCSD(T)": 63.1, "ωB97M-V in C-PCM": 49.9}, {"member": "2 further water molecules", "ωB97M-V": 71.3, "PBE0-D3(BJ)": 74.8, "r²SCAN-D4": 68.4, "LC-ωPBE-D3(BJ)": 79.0, "CCSD(T)": 73.7, "ωB97M-V in C-PCM": 68.8}, {"member": "3 further water molecules", "ωB97M-V": 70.4, "PBE0-D3(BJ)": 73.6, "r²SCAN-D4": 66.9, "LC-ωPBE-D3(BJ)": 77.3, "CCSD(T)": 74.5, "ωB97M-V in C-PCM": 72.8}, {"member": "4 further water molecules", "ωB97M-V": 67.2, "PBE0-D3(BJ)": 66.2, "r²SCAN-D4": 61.9, "LC-ωPBE-D3(BJ)": 71.4, "CCSD(T)": 73.5, "ωB97M-V in C-PCM": 71.4}, {"member": "6 further water molecules", "ωB97M-V": 61.3, "PBE0-D3(BJ)": 55.8, "r²SCAN-D4": 53.7, "LC-ωPBE-D3(BJ)": 61.1, "ωB97M-V in C-PCM": 71.9}], "agreement": {"margin": 4.0, "all methods": {"on_each_member's_sign": {"agree": 6, "disagree": 0}, "on_each_pair's_order": {"agree": 2, "disagree": 5, "too_close_to_tell": 8}}, "PBE0-D3(BJ) against ωB97M-V": {"on_each_member's_sign": {"agree": 6, "disagree": 0}, "on_each_pair's_order": {"agree": 11, "disagree": 0, "too_close_to_tell": 4}, "mean_difference": 1.2, "mean_absolute_difference_as_percent_of_the_mean_size": 4.9, "mean_absolute_difference_in_changes_between_members_as_percent_of_their_mean_size": 62.5}, "r²SCAN-D4 against ωB97M-V": {"on_each_member's_sign": {"agree": 6, "disagree": 0}, "on_each_pair's_order": {"agree": 10, "disagree": 0, "too_close_to_tell": 5}, "mean_difference": -4.37, "mean_absolute_difference_as_percent_of_the_mean_size": 6.4, "mean_absolute_difference_in_changes_between_members_as_percent_of_their_mean_size": 39.2}, "LC-ωPBE-D3(BJ) against ωB97M-V": {"on_each_member's_sign": {"agree": 6, "disagree": 0}, "on_each_pair's_order": {"agree": 11, "disagree": 0, "too_close_to_tell": 4}, "mean_difference": 6.48, "mean_absolute_difference_as_percent_of_the_mean_size": 9.6, "mean_absolute_difference_in_changes_between_members_as_percent_of_their_mean_size": 62.5}, "ωB97M-V in C-PCM against ωB97M-V": {"on_each_member's_sign": {"agree": 6, "disagree": 0}, "on_each_pair's_order": {"agree": 3, "disagree": 4, "too_close_to_tell": 8}, "mean_difference": -4.77, "mean_absolute_difference_as_percent_of_the_mean_size": 15.4, "mean_absolute_difference_in_changes_between_members_as_percent_of_their_mean_size": 223.2}, "CCSD(T) against ωB97M-V": {"on_each_member's_sign": {"agree": 5, "disagree": 0}, "on_each_pair's_order": {"agree": 4, "disagree": 0, "too_close_to_tell": 6}, "mean_difference": 2.44, "mean_absolute_difference_as_percent_of_the_mean_size": 4.6, "mean_absolute_difference_in_changes_between_members_as_percent_of_their_mean_size": 51.2}}}]}